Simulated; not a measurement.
{"series": "Zn clusters on hydroxylated monoclinic HfO₂(-111), with 2.3 terminal OH and 2.3 bridging OH per nm²", "what_changes": "the number of atoms", "about": "These values are gathered from the members' own records, and the series may have further members that aren't given here. A pair of members is compared in the methods that have both. The methods disagree on it if two put it in opposite orders, each by more than any stated margin, and it's otherwise too close to tell if one is within that margin. Signs are counted likewise. A percentage is null where the mean size is within the margin. Agreement between methods doesn't show that they're right.", "quantities": [{"quantity": "heaped less flat, for the whole cluster (positive if flat is lower), in eV", "methods_and_checks": ["Slab DFT in our DFT code, on the lowest flat and heaped clusters that a search with learned potentials and DFT found. Each semilocal method relaxed those, and any hybrid's or VASP's values are single points. A positive binding is a gain. One that breaks or much stretches a bond of the slab counts as reacted, and is used only where no other was found, or where most clusters react. A cluster is heaped if an atom sits on top of others, or stands over 1.2 Å above one and clearly further from the slab, so an upright one counts. Any other is called flat, and can be tilted, puckered or even three-dimensional. Either may be a saddle. This method missed our own marks against measurements. In r²SCAN+rVV10, dimers' binding on metals had a median error of 47% (0.09 eV; always guessing the measured median gives 34%), too strong in 6 of 14, with the right sign in 10 of 11 changes over 0.1 eV. Lone atoms' binding, nearly all on metals, had a median error of 26% (0.53 eV; always guessing the measured median gives 15%), too strong in 21 of 26, with the right sign in 48 of 62 changes over 0.1 eV. Whether the flat cluster of six is the lower gave the observed wetting in 50 of 59 pairs, and wrongly said 'wets' in 9 and 'does not wet' in 0, while guessing that metals alone are wetted gets 50. No nitride, silica or passivated face was among these. The search can miss a form's lowest cluster, and the slab, its mesh or a sheet's cell can be too small. A search of twice the effort from another seed, on 25 random pairs whose surface mostly stays intact, ended over 0.1 eV lower for 8 of 129 structures and as much higher for 1 (by at most 1.2 eV, or 11% of that one's binding against free atoms). It found 6 forms that the first hadn't, and missed 3. With a denser mesh (and a metal one layer thicker) or a wider sheet, the binding per atom of 12 clusters of four against free atoms moved by at most 0.09 eV (2%). Heaped less flat moved by at most 0.11 eV (10% of its mean size), but for one case whose new search missed the lowest heap, by 2.0 eV."], "members": [{"member": "2 atoms", "r²SCAN+rVV10": 0.49, "PBEsol": 0.3, "HSE06+D3(BJ)": 0.29}, {"member": "3 atoms", "r²SCAN+rVV10": 0.13, "PBEsol": 0.01, "rev-vdW-DF2": 0.03}, {"member": "4 atoms", "r²SCAN+rVV10": -0.14, "PBEsol": -0.36, "rev-vdW-DF2": -0.1, "HSE06+D3(BJ)": -0.17}, {"member": "5 atoms", "note": "Its flat form's atoms differ in height by 1.2 Å, so that form isn't a level layer.", "r²SCAN+rVV10": -0.56, "PBEsol": -0.71}, {"member": "6 atoms", "note": "Its flat form's atoms differ in height by 1.0 Å, so that form isn't a level layer.", "r²SCAN+rVV10": -0.36, "PBEsol": -0.47, "HSE06+D3(BJ)": -0.39}], "agreement": {"margin": 0.05, "all methods": {"on_each_member's_sign": {"agree": 4, "disagree": 0, "too_close_to_tell": 1}, "on_each_pair's_order": {"agree": 10, "disagree": 0}}, "PBEsol against r²SCAN+rVV10": {"on_each_member's_sign": {"agree": 4, "disagree": 0, "too_close_to_tell": 1}, "on_each_pair's_order": {"agree": 10, "disagree": 0}, "mean_difference": -0.158, "mean_absolute_difference_as_percent_of_the_mean_size": 47.0, "mean_absolute_difference_in_changes_between_members_as_percent_of_their_mean_size": 11.2}, "HSE06+D3(BJ) against r²SCAN+rVV10": {"on_each_member's_sign": {"agree": 3, "disagree": 0}, "on_each_pair's_order": {"agree": 3, "disagree": 0}, "mean_difference": -0.0867, "mean_absolute_difference_as_percent_of_the_mean_size": 26.3, "mean_absolute_difference_in_changes_between_members_as_percent_of_their_mean_size": 20.0}, "rev-vdW-DF2 against r²SCAN+rVV10": {"on_each_member's_sign": {"agree": 1, "disagree": 0, "too_close_to_tell": 1}, "on_each_pair's_order": {"agree": 1, "disagree": 0}, "mean_difference": -0.03, "mean_absolute_difference_as_percent_of_the_mean_size": 51.9, "mean_absolute_difference_in_changes_between_members_as_percent_of_their_mean_size": 51.9}}}, {"quantity": "binding of the last atom, against a lone adatom, in eV", "methods_and_checks": ["Slab DFT in our DFT code, on the lowest flat and heaped clusters that a search with learned potentials and DFT found. Each semilocal method relaxed those, and any hybrid's or VASP's values are single points. A positive binding is a gain. One that breaks or much stretches a bond of the slab counts as reacted, and is used only where no other was found, or where most clusters react. A cluster is heaped if an atom sits on top of others, or stands over 1.2 Å above one and clearly further from the slab, so an upright one counts. Any other is called flat, and can be tilted, puckered or even three-dimensional. Either may be a saddle. This method missed our own marks against measurements. In r²SCAN+rVV10, dimers' binding on metals had a median error of 47% (0.09 eV; always guessing the measured median gives 34%), too strong in 6 of 14, with the right sign in 10 of 11 changes over 0.1 eV. Lone atoms' binding, nearly all on metals, had a median error of 26% (0.53 eV; always guessing the measured median gives 15%), too strong in 21 of 26, with the right sign in 48 of 62 changes over 0.1 eV. Whether the flat cluster of six is the lower gave the observed wetting in 50 of 59 pairs, and wrongly said 'wets' in 9 and 'does not wet' in 0, while guessing that metals alone are wetted gets 50. No nitride, silica or passivated face was among these. The search can miss a form's lowest cluster, and the slab, its mesh or a sheet's cell can be too small. A search of twice the effort from another seed, on 25 random pairs whose surface mostly stays intact, ended over 0.1 eV lower for 8 of 129 structures and as much higher for 1 (by at most 1.2 eV, or 11% of that one's binding against free atoms). It found 6 forms that the first hadn't, and missed 3. With a denser mesh (and a metal one layer thicker) or a wider sheet, the binding per atom of 12 clusters of four against free atoms moved by at most 0.09 eV (2%). Heaped less flat moved by at most 0.11 eV (10% of its mean size), but for one case whose new search missed the lowest heap, by 2.0 eV."], "members": [{"member": "2 atoms", "r²SCAN+rVV10": 0.09, "PBEsol": 0.13, "rev-vdW-DF2": 0.01, "HSE06+D3(BJ)": 0.03}, {"member": "3 atoms", "r²SCAN+rVV10": 0.15, "PBEsol": 0.2, "rev-vdW-DF2": 0.0}, {"member": "4 atoms", "r²SCAN+rVV10": 0.56, "PBEsol": 0.72, "rev-vdW-DF2": 0.28}, {"member": "5 atoms", "note": "Its flat form's atoms differ in height by 1.2 Å, so that form isn't a level layer.", "r²SCAN+rVV10": 0.58, "PBEsol": 0.49, "rev-vdW-DF2": 0.16}, {"member": "6 atoms", "note": "Its flat form's atoms differ in height by 1.0 Å, so that form isn't a level layer.", "r²SCAN+rVV10": 0.18, "PBEsol": 0.35, "rev-vdW-DF2": 0.13}], "agreement": {"margin": 0.05, "all methods": {"on_each_member's_sign": {"agree": 3, "disagree": 0, "too_close_to_tell": 2}, "on_each_pair's_order": {"agree": 6, "disagree": 0, "too_close_to_tell": 4}}, "PBEsol against r²SCAN+rVV10": {"on_each_member's_sign": {"agree": 5, "disagree": 0}, "on_each_pair's_order": {"agree": 8, "disagree": 0, "too_close_to_tell": 2}, "mean_difference": 0.066, "mean_absolute_difference_as_percent_of_the_mean_size": 32.7, "mean_absolute_difference_in_changes_between_members_as_percent_of_their_mean_size": 46.0}, "rev-vdW-DF2 against r²SCAN+rVV10": {"on_each_member's_sign": {"agree": 3, "disagree": 0, "too_close_to_tell": 2}, "on_each_pair's_order": {"agree": 6, "disagree": 0, "too_close_to_tell": 4}, "mean_difference": -0.196, "mean_absolute_difference_as_percent_of_the_mean_size": 62.8, "mean_absolute_difference_in_changes_between_members_as_percent_of_their_mean_size": 67.6}}}, {"quantity": "energy per atom over the bulk metal, in eV", "methods_and_checks": ["Slab DFT in our DFT code, on the lowest flat and heaped clusters that a search with learned potentials and DFT found. Each semilocal method relaxed those, and any hybrid's or VASP's values are single points. A positive binding is a gain. One that breaks or much stretches a bond of the slab counts as reacted, and is used only where no other was found, or where most clusters react. A cluster is heaped if an atom sits on top of others, or stands over 1.2 Å above one and clearly further from the slab, so an upright one counts. Any other is called flat, and can be tilted, puckered or even three-dimensional. Either may be a saddle. This method missed our own marks against measurements. In r²SCAN+rVV10, dimers' binding on metals had a median error of 47% (0.09 eV; always guessing the measured median gives 34%), too strong in 6 of 14, with the right sign in 10 of 11 changes over 0.1 eV. Lone atoms' binding, nearly all on metals, had a median error of 26% (0.53 eV; always guessing the measured median gives 15%), too strong in 21 of 26, with the right sign in 48 of 62 changes over 0.1 eV. Whether the flat cluster of six is the lower gave the observed wetting in 50 of 59 pairs, and wrongly said 'wets' in 9 and 'does not wet' in 0, while guessing that metals alone are wetted gets 50. No nitride, silica or passivated face was among these. The search can miss a form's lowest cluster, and the slab, its mesh or a sheet's cell can be too small. A search of twice the effort from another seed, on 25 random pairs whose surface mostly stays intact, ended over 0.1 eV lower for 8 of 129 structures and as much higher for 1 (by at most 1.2 eV, or 11% of that one's binding against free atoms). It found 6 forms that the first hadn't, and missed 3. With a denser mesh (and a metal one layer thicker) or a wider sheet, the binding per atom of 12 clusters of four against free atoms moved by at most 0.09 eV (2%). Heaped less flat moved by at most 0.11 eV (10% of its mean size), but for one case whose new search missed the lowest heap, by 2.0 eV."], "members": [{"member": "2 atoms", "r²SCAN+rVV10": 1.16, "PBEsol": 1.2, "rev-vdW-DF2": 0.81}, {"member": "3 atoms", "r²SCAN+rVV10": 1.13, "PBEsol": 1.15, "rev-vdW-DF2": 0.81}, {"member": "4 atoms", "r²SCAN+rVV10": 1.01, "PBEsol": 1.0, "rev-vdW-DF2": 0.75}, {"member": "5 atoms", "note": "Its flat form's atoms differ in height by 1.2 Å, so that form isn't a level layer.", "r²SCAN+rVV10": 0.94, "PBEsol": 0.95, "rev-vdW-DF2": 0.73}, {"member": "6 atoms", "note": "Its flat form's atoms differ in height by 1.0 Å, so that form isn't a level layer.", "r²SCAN+rVV10": 0.95, "PBEsol": 0.95, "rev-vdW-DF2": 0.72}], "agreement": {"margin": 0.04, "all methods": {"on_each_member's_sign": {"agree": 5, "disagree": 0}, "on_each_pair's_order": {"agree": 6, "disagree": 0, "too_close_to_tell": 4}}, "PBEsol against r²SCAN+rVV10": {"on_each_member's_sign": {"agree": 5, "disagree": 0}, "on_each_pair's_order": {"agree": 8, "disagree": 0, "too_close_to_tell": 2}, "mean_difference": 0.012, "mean_absolute_difference_as_percent_of_the_mean_size": 1.5, "mean_absolute_difference_in_changes_between_members_as_percent_of_their_mean_size": 19.4}, "rev-vdW-DF2 against r²SCAN+rVV10": {"on_each_member's_sign": {"agree": 5, "disagree": 0}, "on_each_pair's_order": {"agree": 6, "disagree": 0, "too_close_to_tell": 4}, "mean_difference": -0.274, "mean_absolute_difference_as_percent_of_the_mean_size": 26.4, "mean_absolute_difference_in_changes_between_members_as_percent_of_their_mean_size": 59.7}}}]}